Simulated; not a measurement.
{"series": "Local modes of C_O(0) across hosts", "what_changes": "the host", "about": "These values are gathered from the members' own records, and the series may have further members that aren't given here. A pair of members is compared in the methods that have both. The methods disagree on it if two put it in opposite orders, each by more than any stated margin, and it's otherwise too close to tell if one is within that margin. Signs are counted likewise. A percentage is null where the mean size is within the margin. Agreement between methods doesn't show that they're right.", "quantities": [{"quantity": "the harmonic wavenumber of the highest local vibrational mode of the defect's light atoms and their neighbours, in cm⁻¹", "methods_and_checks": ["Plane-wave PAW DFT in VASP, by finite displacements, in cells of 64 to 224 sites. Each method relaxes the defect itself, on one fixed lattice. A mode counts as local only outside the host's phonon bands, so a defect with none may still vibrate faster than one whose mode lies in a gap between them. Another method's value is for the mode that is highest in r²SCAN, though it may not be that method's own highest. It's r²SCAN's value times their ratio, which may be from a smaller cell or fewer k-points. A small v is a vacancy. For modes of heavier atoms, r²SCAN passed a check against 45 measured lines in semiconductors, with none in an oxide. It found no mode for one. Its harmonic values of the rest were 2.0% off on average and 9% at worst, and its changes between defects in one host were 8% off, with the right sign in 269 of the 270 that were over 3%. HSE06 was about 2% off, and PBEsol and RPBE 3 to 4% too low."], "members": [{"member": "wurtzite ZnO", "note": "In r²SCAN it lies 2% above the host's phonon bands, but so near them that the longest longitudinal optical waves, which the cell lacks, may reach it. The light atom with the largest share is C (84%), which is nearest to Zn at 1.99 Å and Zn at 1.99 Å.", "r²SCAN": 598.0, "HSE06": 593.0, "PBEsol": 583.0, "RPBE": 618.0}, {"member": "α-Al₂O₃", "note": "In r²SCAN it lies 4% above the host's phonon bands, but so near them that the longest longitudinal optical waves, which the cell lacks, may reach it. The light atom with the largest share is C (70%), which is nearest to Al at 1.93 Å and Al at 1.93 Å.", "r²SCAN": 910.0, "HSE06": 907.0, "PBEsol": 899.0, "RPBE": 912.0}, {"member": "α-quartz SiO₂", "note": "In r²SCAN no such mode was found."}, {"member": "β-Ga₂O₃", "note": "In r²SCAN it lies 2% above the host's phonon bands, but so near them that the longest longitudinal optical waves, which the cell lacks, may reach it. The light atom with the largest share is C (87%), which is nearest to O at 1.62 Å and Ga at 1.93 Å.", "r²SCAN": 829.0, "HSE06": 829.0, "PBEsol": 803.0, "RPBE": 820.0}], "agreement": {"margin": 10.0, "all methods": {"on_each_member's_sign": {"agree": 3, "disagree": 0}, "on_each_pair's_order": {"agree": 3, "disagree": 0}}, "HSE06 against r²SCAN": {"on_each_member's_sign": {"agree": 3, "disagree": 0}, "on_each_pair's_order": {"agree": 3, "disagree": 0}, "mean_difference": -2.67, "mean_absolute_difference_as_percent_of_the_mean_size": 0.3, "mean_absolute_difference_in_changes_between_members_as_percent_of_their_mean_size": 1.6}, "PBEsol against r²SCAN": {"on_each_member's_sign": {"agree": 3, "disagree": 0}, "on_each_pair's_order": {"agree": 3, "disagree": 0}, "mean_difference": -17.3, "mean_absolute_difference_as_percent_of_the_mean_size": 2.2, "mean_absolute_difference_in_changes_between_members_as_percent_of_their_mean_size": 4.8}, "RPBE against r²SCAN": {"on_each_member's_sign": {"agree": 3, "disagree": 0}, "on_each_pair's_order": {"agree": 3, "disagree": 0}, "mean_difference": 4.33, "mean_absolute_difference_as_percent_of_the_mean_size": 1.3, "mean_absolute_difference_in_changes_between_members_as_percent_of_their_mean_size": 9.3}}}]}